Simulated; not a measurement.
{"formula": "Au(AsF6)F", "space_group": "Imma", "property": "magnetic ground state among collinear orders", "method": {"name": "r²SCAN", "program": "dft", "known_error": "On insulators without a U in our tests, it told rightly whether a magnet has a net moment or is an antiferromagnet in 124 of 135, missed measured ordered moments by 0.4 μB on average, and gave an order to 9 of 22 that really have none. Its competing phases and elements may have used any of our builds. Put on one zero, their energies agreed within 0.13 meV per atom in nine of ten, but about one magnetic run in fifty ended in another state."}, "notes": ["The moments are spins alone, and a site's is that within a sphere whose radius is about 0.4 of its atom's shortest bond.", "The values with spin–orbit coupling rest on a further run, with no atom moved and the spins started along c. All the others leave it out.", "With spin–orbit coupling a gap in r²SCAN is usually too narrow, so it needn't be nearer the real one than the gap without."], "caution": "Some of these results are doubtful; see the notes after them.", "structure": {"cell": {"a": 7.406, "b": 11.094, "c": 6.972}, "sites": [["Au", "4c", 0.25, 0.25, 0.25], ["As", "4a", 0, 0, 0], ["F", "4e", 0, 0.25, 0.3691], ["F", "8h", 0, 0.0105, 0.2457], ["F", "16j", 0.1672, 0.1121, 0.9884]], "relaxed_in": "r²SCAN", "starting_structure": "a guess, made by putting other elements into another crystal's structure, and relaxing or resizing it with learned potentials"}, "values": {"magnetic_order": "antiferromagnetic", "kind_of_order_is_decided_in_this_method": true, "net_moment_μB_per_formula_unit": 0.0, "site_moments_μB": {"Au": [0.47, -0.47]}, "with_spin_orbit": {"sizes_of_spin_moments_μB": {"Au": 0.44}, "net_spin_moment_μB_per_formula_unit": 0.09}, "without_it_on_the_same_k_points": {"sizes_of_spin_moments_μB": {"Au": 0.47}, "net_spin_moment_μB_per_formula_unit": 0.0}, "list_of_orders": [{"order": "spins opposed in all of the Au–Au pairs at 3.61 Å, none at 6.55 Å and none at 7.11 Å", "energy_meV_per_magnetic_atom": -17.4}, {"order": "spins opposed in all of the Au–Au pairs at 3.61 Å, half at 6.55 Å and all at 7.11 Å", "energy_meV_per_magnetic_atom": -17.4}, {"order": "the ground state's order (spins opposed in all of the Au–Au pairs at 3.61 Å, all at 6.55 Å and none at 7.11 Å)", "energy_meV_per_magnetic_atom": -17.3}, {"order": "spins opposed in half of the Au–Au pairs at 3.61 Å, half at 6.55 Å and all at 7.11 Å", "energy_meV_per_magnetic_atom": -10.0}, {"order": "parallel spins", "energy_meV_per_magnetic_atom": 0}]}, "ground_state": {"method": "r²SCAN", "program": "dft", "energy_above_hull_meV_per_atom": 16}, "notes_on_the_results": {"notes": ["By their coarse meshes of k-points, the list's energies can be several meV off.", "Another structure of this formula, one built by analogy with a form of HgAsF₇, in space group P2_1/c, lies 13 meV per atom below the crystal.", "Spins are opposed in all of the Au–Au pairs at 3.70 Å. The spins form alternating (110) layers, 3.1 Å apart.", "This is the lowest state found from nine collinear starts. The list's distances and energies, per Au, are from rougher runs with fewer k-points, on the structure relaxed from parallel spins. With the two compared states relaxed and with the full k-points, this state lies 26 meV per Au below parallel spins. The order that is lowest in the list has no final run to set against this one, so the pattern of the opposed spins is in doubt. The list leaves out further states, from −10.0 up.", "Without a U, the gap in r²SCAN of a compound with moments on an open d shell can be several times too narrow."]}}